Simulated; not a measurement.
{"formula": "Ba2(BO3)I", "space_group": "P-3m1", "property": "effective masses", "method": {"name": "r²SCAN without spin–orbit coupling or phonons, as the bare bands' conductivity masses, averaged over each edge's carriers at 300 K", "program": "The DFT code and BoltzTraP2 26.3.1", "known_error": "In our tests against HSE06 with spin–orbit coupling, r²SCAN's mean masses were 8% off for the electrons of 12 semiconductors and 13% off for the holes of nine, which were mostly too light."}, "notes": ["A carrier's mass is the harmonic mean over directions.", "The distance to the next band is the least at one k-point, among the states within 0.1 eV of the edge.", "Values are capped at 50 mₑ. A heavier mass is only rough, and the interpolation's noise can make it far too light.", "The remaining notes are on the crystal's structure and ground state.", "The gap in r²SCAN is typically 20 to 30% too narrow, by our tests."], "structure": {"cell": {"a": 5.567, "c": 11.905}, "sites": [["Ba", "2d", "1/3", "2/3", 0.0684], ["Ba", "2d", "1/3", "2/3", 0.7242], ["B", "2c", 0, 0, 0.1223], ["O", "6i", 0.1441, 0.8559, 0.8781], ["I", "2d", "1/3", "2/3", 0.387]], "relaxed_in": "r²SCAN", "starting_structure": "a guess, made by putting other elements into another crystal's structure, and relaxing or resizing it with learned potentials"}, "values": {"electron_mass_mₑ": 0.49, "electron_masses_by_direction_mₑ": {"in the ab plane": 0.45, "along c": 0.6}, "electron_density_of_states_mass_mₑ": 0.47, "effective_density_of_conduction_states_at_300_K_per_cm3": 8.2e+18, "conduction_bottom_at": "Γ", "distance_to_the_next_conduction_band_eV": 0.34, "hole_mass_mₑ": 2.0, "hole_masses_by_direction_mₑ": {"in the ab plane": 1.3, "along c": "over 50"}, "hole_density_of_states_mass_mₑ": 2.7, "effective_density_of_valence_states_at_300_K_per_cm3": 1.1e+20, "valence_top_at": "Γ", "distance_to_the_next_valence_band_eV": 0.18}, "ground_state": {"method": "r²SCAN", "program": "dft", "energy_above_hull_meV_per_atom": 0, "magnetic_order": "none"}, "notes_on_the_results": {"notes": ["Holes, whose edge lies at Γ: 1.30 mₑ in the ab plane and over 100000 along c, with a harmonic mean of 1.95. Their density-of-states mass, with all bands and valleys, is 2.73 mₑ. At the edge's own wavevector, the next band lies 0.18 eV lower. Among the states within 0.1 eV of the edge, that vertical distance is no smaller."]}, "run_times": {"this_property": ["r²SCAN single point with band energies, 2 runs (14 atoms, 36 k-points): 6 s (bands at 1 k-point) and 14 s (bands at 31 k-points) on 4 vCPUs (AMD EPYC).", "r²SCAN single point with band energies, 4 runs (14 atoms, 36 k-points): from 10 s (bands at 100 k-points) to 19 s (bands at 320 k-points) on 16 vCPUs, summing to 59 s.", "BoltzTraP2, band interpolation and Boltzmann transport (14 atoms, 4 bands, 218 irreducible k-points): 4 s on 4 vCPUs (AMD EPYC).", "Together these used 17 vCPU-minutes."]}}